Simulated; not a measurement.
{"material": "R-3c NdAlO₃(11-20) on Pca2₁ HfO₂(110)", "family": "junctions of semiconductors and insulators", "design": {"substrate": "HfO2 Pca2_1", "film": "NdAlO3", "fit": 1}, "method": "One abrupt interface between two stoichiometric slabs in vacuum, at 0 K, with the film strained to the substrate. Indices are on the axes of each space group's standard setting. Each crystal was relaxed beforehand in r²SCAN+rVV10 in VASP. The learned potential PET-MAD ranked its faces and endings, and with D3 chose the arrangement, and but for magnetic metals and some other magnets set the film's thinning and inner displacements and each slab's far face, which DFT holds as they are. r²SCAN+rVV10 in our DFT code (PAW, 480 eV, dipole correction) relaxed up to 6 Å on each side of the interface, and the same atoms of each slab alone, for up to three pairs of endings. The values are those of the pair with the highest work of separation less the cost of its two cuts, which is the potential's less what the bare slabs gain in DFT. Band edges are those of the unstrained bulk crystals in HSE06, plus any spin–orbit shift from r²SCAN in VASP, lined up by the atoms' potentials in each slab's middle, and followed to the interface along any field there.", "check_against_measurements": {"summary": "The valence offsets were compared with published measurements on 103 pairs, whatever face was measured, and the conduction offsets on 40, many of them derived from measured gaps. They were 0.91 and 0.93 eV off (root mean square). Half of the valence offsets were within 0.38 eV, but 19 missed by over 1 eV, and the worst by 3.9 eV. Sorted afterwards, those with a face that is said to be made neutral by a partly filled plane, or with a warning of a field, did no better than predicting no change, and those with a gap of over 6 eV were about 1.2 eV off. The work and the dipole are unchecked. About a fifth of the library was added after this comparison: most of its magnets, ordered alloys and semimetals, every crystal of over 24 atoms, and those with Pr, Nd or a noble gas.", "properties": {"valence offset": {"bar": "missed, with a mean error in a change of 0.92 eV, against a bar of 0.35 and 1.76 for predicting no change", "least_change_taken_as_resolved": "0.95 eV"}, "conduction offset": {"bar": "missed, with a mean error in a change of 0.70 eV, against a bar of 0.35 and 1.42 for predicting no change", "least_change_taken_as_resolved": "0.95 eV"}}}, "warnings": ["The 4f electrons of Nd are held in the core, as for a trivalent atom, by pslibrary's PAW files with an added f projector that was set by agreement with VASP.", "In real NdAlO₃, 4f levels can lie inside this gap, which may then be narrower by half an eV or more, and neither code has them.", "Nothing tests how far the two crystals would react in time, or whether this interface could be grown. Other faces, endings or oxygen contents can give very different values."], "caution": "Some of these results are doubtful; see the notes after them.", "substrate": {"formula": "HfO2", "space_group": "Pca2_1", "lattice_lengths_A": [5.223, 5.015, 5.037], "face": "(110)", "cells_in_the_ending": 1, "outer_planes_before_relaxing": "O, Hf₂O at 0.6 Å, O₂ at 0.9 Å, HfO₃ at 2.4 Å", "on_the_relaxed_bare_face": "each element's outermost atom lies at a depth of 0.0 Å for O and 0.7 Å for Hf", "hse06_gap_eV": 6.04, "r2scan_rvv10_gap_without_spin_orbit_coupling_eV": 4.95, "spin_orbit_coupling_included": true, "bare_ionisation_energy_eV": 7.18, "bare_electron_affinity_eV": 1.13}, "film": {"formula": "NdAlO3", "space_group": "R-3c", "lattice_lengths_A": [5.316, 5.316, 12.875], "face": "(11-20)", "cells_in_the_ending": 1, "outer_planes_before_relaxing": "O₂, Nd₂Al₂O at 1.2 Å, O at 1.5 Å, O₄ at 2.5 Å (the cut goes through a plane of O₄, and leaves it partly filled, with O₂)", "on_the_relaxed_bare_face": "each element's outermost atom lies at a depth of 0.0 Å for O, 0.9 Å for Nd and 1.1 Å for Al", "note": "The lattice lengths are the unstrained crystal's, and the bare levels the strained film's.", "hse06_gap_eV": 5.68, "r2scan_rvv10_gap_without_spin_orbit_coupling_eV": 4.71, "spin_orbit_coupling_included": true, "bare_ionisation_energy_eV": 8.21, "bare_electron_affinity_eV": 2.53}, "fit": "1 cell of NdAlO₃(11-20) on 1 of HfO₂(110), with [1-10-1] along [001], in 36.5 Å² and 130 atoms; the film is strained by −3.1% and −4.7% in the plane and +1.9% along its normal", "values": {"valence_offset_eV": 0.95, "conduction_offset_eV": 0.59, "work_of_separation_J_per_m2": 2.65, "shortest_distance_across_A": 1.92, "interface_dipole_eV": 1.99, "alignment": "staggered (type II), with the lower conduction edge in HfO₂ and the higher valence edge in NdAlO₃"}, "standard_errors": {}, "definitions": {"valence_offset_eV": "The film's valence edge less the substrate's.", "conduction_offset_eV": "The film's conduction edge less the substrate's.", "work_of_separation_J_per_m2": "The energy to part the interface into two relaxed slabs, with the film still strained.", "shortest_distance_across_A": "The shortest distance between an atom of the substrate and one of the film.", "interface_dipole_eV": "How far joining raises the film's levels against the substrate's, from where a common vacuum level puts them."}, "search": ["the learned potential PET-MAD, with D3's dispersion, relaxed 32 placings of 2 pairs of endings, and has a work of separation of 2.84 J/m² for this one", "HfO₂ ends, before relaxing and in one cell of its face, in O, Hf₂O at 0.6 Å, O₂ at 0.9 Å, HfO₃ at 2.4 Å", "NdAlO₃ ends, before relaxing and in one cell of its face, in O₂, Nd₂Al₂O at 1.2 Å, O at 1.5 Å, O₄ at 2.5 Å (the cut goes through a plane of O₄, and leaves it partly filled, with O₂)", "the potential has no spin, and was given La in place of Nd"], "other_endings": ["in the same DFT with HfO₂ ending in HfO₃, Hf at 0.4 Å, O at 0.9 Å, O at 1.3 Å, which ranks 0.20 J/m² behind: valence offset −0.15 eV, conduction offset −0.52 eV, dipole +0.94 eV and work of separation 2.31 J/m², with a bare ionisation energy of 7.11 eV for HfO₂ and O–Hf nearest across (its joined cell's furthest atom, of Nd, moved 0.70 Å)"], "bonding": "shortest distance across 1.92 Å (Al–O, the film's atom first); contacts within 1.17 times their covalent radii and 0.7 Å of both atoms' shortest: Al–O 2.7 per nm² at 1.92 Å, O–Hf 5.5 per nm² at 2.01–2.03 Å, Nd–O 11.0 per nm² at 2.35–2.70 Å", "structure": {"cell_A": [[5.037, 0.0, 0.0], [0.0, 7.24, 0.0], [0.0, 0.0, 51.2]], "symbols": "O Hf Hf O O O O O O Hf Hf O O Hf Hf O O O O O O Hf Hf O O Hf Hf O O O O O O Hf Hf O O Hf Hf O O O O O O Hf Hf O O Hf Hf O O O O O O Hf Hf O O O O Nd Nd Al Al O O O O O O Nd Nd Al Al O O O O O O Nd Nd Al Al O O O O O O Nd Nd Al Al O O O O O O Nd Nd Al Al O O O O O O Nd Nd Al Al O O O O O O Nd Nd Al Al O O O", "substrate_atoms": 60, "positions_from_the_learned_potential_A": [[2.79, 5.45, 6.83], [2.34, 3.59, 7.59], [2.59, 7.22, 7.76], [1.35, 1.65, 7.71], [0.57, 4.34, 7.87], [3.8, 1.6, 7.71], [1.24, 6.78, 9.21], [3.14, 4.02, 9.3], [3.78, 6.71, 9.37], [0.01, 1.33, 9.34], [0.0, 5.0, 9.65], [0.66, 3.06, 10.17], [3.19, 1.6, 10.53], [2.49, 6.93, 11.11], [2.51, 3.37, 11.24], [1.27, 5.21, 11.36], [0.69, 0.7, 11.42], [3.78, 5.07, 11.47], [1.26, 3.04, 12.88], [3.21, 0.19, 12.92], [3.78, 2.92, 12.99], [0.0, 4.74, 13.14], [0.0, 1.25, 13.26], [0.69, 6.54, 13.77], [3.21, 5.05, 14.2], [2.52, 3.11, 14.71], [2.52, 6.85, 14.84], [1.26, 1.43, 14.98], [0.69, 4.16, 15.06], [3.78, 1.32, 15.09], [1.26, 6.51, 16.5], [3.21, 3.67, 16.53], [3.78, 6.39, 16.61], [0.0, 0.98, 16.75], [0.0, 4.72, 16.88], [0.69, 2.78, 17.39], [3.21, 1.28, 17.82], [2.52, 6.58, 18.33], [2.52, 3.08, 18.45], [1.26, 4.91, 18.6], [0.69, 0.39, 18.67], [3.78, 4.79, 18.71], [1.28, 2.78, 20.14], [3.21, 7.04, 20.15], [3.79, 2.67, 20.27], [0.04, 4.45, 20.33], [4.99, 0.92, 20.49], [0.72, 6.27, 20.94], [3.55, 4.78, 21.77], [2.58, 2.76, 21.99], [2.35, 6.48, 22.16], [1.1, 1.31, 22.27], [1.1, 4.14, 22.34], [3.61, 0.87, 22.24], [0.96, 6.46, 23.73], [3.79, 2.93, 23.7], [3.49, 6.18, 24.0], [4.66, 0.82, 24.03], [4.86, 4.68, 23.77], [0.88, 1.26, 25.52], [1.24, 0.94, 44.37], [3.12, 4.65, 44.37], [4.7, 2.8, 43.51], [2.18, 2.8, 43.43], [2.18, 6.42, 43.3], [4.52, 4.59, 43.19], [4.88, 1.01, 43.19], [4.7, 6.42, 43.27], [3.36, 1.07, 42.09], [1.0, 4.53, 42.09], [3.55, 4.53, 41.69], [0.81, 1.07, 41.69], [2.18, 6.42, 40.65], [4.7, 6.42, 40.52], [4.7, 2.8, 40.46], [2.19, 0.99, 40.52], [2.17, 4.61, 40.52], [2.18, 2.8, 40.36], [0.83, 4.7, 39.25], [3.54, 0.9, 39.25], [1.02, 0.9, 39.02], [3.34, 4.7, 39.02], [4.7, 2.8, 37.93], [2.18, 2.8, 37.79], [2.18, 6.42, 37.74], [4.7, 4.61, 37.76], [4.7, 0.99, 37.76], [4.7, 6.42, 37.6], [3.32, 1.06, 36.53], [1.04, 4.53, 36.53], [3.56, 4.53, 36.28], [0.8, 1.06, 36.28], [2.18, 6.42, 35.22], [4.7, 6.42, 35.08], [4.7, 2.8, 35.03], [2.18, 0.99, 35.05], [2.18, 4.61, 35.05], [2.18, 2.8, 34.89], [0.8, 4.68, 33.82], [3.56, 0.91, 33.82], [1.04, 0.91, 33.57], [3.32, 4.68, 33.57], [4.7, 2.8, 32.51], [2.18, 2.8, 32.37], [2.18, 6.42, 32.32], [4.7, 4.61, 32.34], [4.7, 0.99, 32.34], [4.7, 6.42, 32.18], [3.36, 1.09, 31.07], [1.03, 4.49, 31.11], [3.54, 4.51, 30.85], [0.85, 1.1, 30.9], [2.17, 6.42, 29.87], [4.68, 6.45, 29.63], [4.7, 2.77, 29.63], [2.18, 0.97, 29.57], [2.18, 4.63, 29.57], [2.21, 2.81, 29.41], [0.74, 4.69, 28.46], [3.51, 0.85, 28.34], [1.01, 0.87, 28.15], [3.18, 4.84, 27.94], [4.57, 2.84, 27.15], [2.15, 2.73, 26.85], [2.12, 6.48, 26.16], [4.74, 4.65, 27.06], [4.68, 0.98, 26.94], [4.73, 6.38, 26.62], [3.41, 1.08, 25.61], [0.78, 4.37, 25.52]], "relaxed_positions_A": [[2.79, 5.45, 6.83], [2.34, 3.59, 7.59], [2.59, 7.22, 7.76], [1.35, 1.65, 7.71], [0.57, 4.34, 7.87], [3.8, 1.6, 7.71], [1.24, 6.78, 9.21], [3.14, 4.02, 9.3], [3.78, 6.71, 9.37], [0.01, 1.33, 9.34], [0.0, 5.0, 9.65], [0.66, 3.06, 10.17], [3.19, 1.6, 10.53], [2.49, 6.93, 11.11], [2.51, 3.37, 11.24], [1.27, 5.21, 11.36], [0.69, 0.7, 11.42], [3.78, 5.07, 11.47], [1.26, 3.04, 12.88], [3.21, 0.19, 12.92], [3.78, 2.92, 12.99], [0.0, 4.74, 13.14], [0.0, 1.25, 13.26], [0.69, 6.54, 13.77], [3.21, 5.05, 14.2], [2.52, 3.11, 14.71], [2.52, 6.85, 14.84], [1.26, 1.43, 14.98], [0.69, 4.16, 15.06], [3.78, 1.32, 15.09], [1.26, 6.51, 16.5], [3.21, 3.67, 16.53], [3.78, 6.39, 16.61], [0.0, 0.98, 16.75], [0.0, 4.72, 16.88], [0.69, 2.78, 17.39], [3.21, 1.28, 17.82], [2.52, 6.58, 18.33], [2.52, 3.08, 18.45], [1.26, 4.91, 18.6], [0.69, 0.39, 18.67], [3.78, 4.79, 18.71], [1.28, 2.78, 20.13], [3.19, 7.05, 20.14], [3.79, 2.66, 20.27], [0.03, 4.44, 20.35], [5.0, 0.91, 20.5], [0.71, 6.26, 20.93], [3.52, 4.77, 21.74], [2.59, 2.75, 22.0], [2.34, 6.48, 22.17], [1.13, 1.29, 22.23], [1.07, 4.11, 22.34], [3.63, 0.86, 22.24], [0.92, 6.45, 23.71], [3.79, 2.93, 23.69], [3.43, 6.14, 24.01], [4.61, 0.8, 24.07], [4.86, 4.68, 23.81], [0.85, 1.3, 25.47], [1.22, 0.95, 44.32], [3.1, 4.66, 44.32], [4.68, 2.81, 43.45], [2.16, 2.8, 43.38], [2.16, 6.42, 43.25], [4.5, 4.59, 43.13], [4.87, 1.02, 43.14], [4.68, 6.42, 43.22], [3.34, 1.07, 42.04], [0.98, 4.54, 42.03], [3.53, 4.54, 41.63], [0.8, 1.08, 41.63], [2.16, 6.43, 40.59], [4.68, 6.42, 40.47], [4.68, 2.8, 40.4], [2.17, 0.99, 40.47], [2.15, 4.61, 40.46], [2.17, 2.8, 40.3], [0.81, 4.7, 39.19], [3.52, 0.91, 39.19], [1.0, 0.91, 38.96], [3.33, 4.7, 38.96], [4.68, 2.8, 37.87], [2.16, 2.8, 37.73], [2.16, 6.42, 37.68], [4.68, 4.61, 37.71], [4.68, 0.99, 37.71], [4.68, 6.42, 37.54], [3.3, 1.07, 36.47], [1.03, 4.54, 36.47], [3.54, 4.54, 36.23], [0.78, 1.07, 36.23], [2.16, 6.42, 35.16], [4.68, 6.42, 35.02], [4.68, 2.8, 34.97], [2.16, 0.99, 35.0], [2.16, 4.61, 35.0], [2.17, 2.8, 34.83], [0.78, 4.69, 33.77], [3.54, 0.92, 33.77], [1.03, 0.92, 33.52], [3.3, 4.69, 33.52], [4.68, 2.8, 32.45], [2.16, 2.8, 32.31], [2.16, 6.42, 32.26], [4.68, 4.61, 32.29], [4.68, 0.99, 32.29], [4.68, 6.42, 32.12], [3.31, 1.13, 31.05], [1.05, 4.48, 31.09], [3.56, 4.5, 30.73], [0.81, 1.12, 30.79], [2.17, 6.42, 29.85], [4.68, 6.47, 29.65], [4.68, 2.78, 29.61], [2.17, 0.97, 29.52], [2.14, 4.65, 29.51], [2.17, 2.82, 29.29], [0.63, 4.74, 28.49], [3.59, 0.85, 28.38], [1.08, 0.8, 28.02], [3.05, 4.87, 27.76], [4.56, 2.85, 27.17], [2.13, 2.72, 26.85], [2.08, 6.49, 26.15], [4.7, 4.66, 27.04], [4.67, 0.99, 26.93], [4.71, 6.38, 26.51], [3.36, 1.1, 25.63], [0.82, 4.35, 25.53]], "largest_force_eV_per_A": 0.074}, "notes_on_the_results": {"warnings": ["In the slab of NdAlO₃, the elements' potentials have shifted from the bulk's by amounts that differ by 0.33 eV, and their mean places its edges.", "NdAlO₃'s bare levels, and so the dipole, are those of its partly filled plane, and may be far from a real surface's. So may the line-up, where the crystals hardly bond.", "The joined cell has rearranged, moving an atom of O in HfO₂ by 1.5 Å, and another search could end elsewhere.", "The crystals have begun to react or mix, and the values include that. These atoms have lost at least half of their shortest bonds to their own crystal, and are bonded to the other: 1 O of HfO₂ (from Hf to Al)."]}, "run_times": ["structure search with the learned potential PET-MAD and D3 (130 atoms): 437 s on 16 vCPUs (AMD EPYC).", "r²SCAN+rVV10 potentials and edges of a bulk crystal in our DFT code, 2 runs (10 to 12 atoms): 5 to 10 s each on 16 vCPUs (AMD EPYC, Intel Xeon).", "HSE06 band edges of a bulk crystal in our DFT code (12 atoms): 11 s on 16 vCPUs (AMD EPYC).", "HSE06 band edges of a bulk crystal in our DFT code (10 atoms): 22 s on 16 vCPUs (AMD EPYC).", "r²SCAN+rVV10 relaxation of a slab in our DFT code, 5 runs (60 to 130 atoms): 44 to 427 s each on 16 vCPUs (AMD EPYC, Intel Xeon).", "r²SCAN+rVV10 single point of a slab in our DFT code, 5 runs (60 to 130 atoms): 29 to 304 s each on 16 vCPUs (AMD EPYC)."]}